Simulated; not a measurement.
{"material": "P6₃/mmc LaSeF(0001) on I4/mmm Sr₄P₂O(101)", "family": "junctions of semiconductors and insulators", "design": {"substrate": "Sr4P2O", "film": "LaSeF", "fit": 1}, "method": "One abrupt interface between two stoichiometric slabs in vacuum, at 0 K, with the film strained to the substrate. Indices are on the axes of each space group's standard setting. Each crystal was relaxed beforehand in r²SCAN+rVV10 in VASP. The learned potential PET-MAD ranked its faces and endings, and with D3 chose the arrangement, and but for magnetic metals and some other magnets set the film's thinning and inner displacements and each slab's far face, which DFT holds as they are. r²SCAN+rVV10 in our DFT code (PAW, 480 eV, dipole correction) relaxed up to 6 Å on each side of the interface, and the same atoms of each slab alone, for up to three pairs of endings. The values are those of the pair with the highest work of separation less the cost of its two cuts, which is the potential's less what the bare slabs gain in DFT. Band edges are those of the unstrained bulk crystals in HSE06, plus any spin–orbit shift from r²SCAN in VASP, lined up by the atoms' potentials in each slab's middle, and followed to the interface along any field there.", "check_against_measurements": {"summary": "The valence offsets were compared with published measurements on 103 pairs, whatever face was measured, and the conduction offsets on 40, many of them derived from measured gaps. They were 0.91 and 0.93 eV off (root mean square). Half of the valence offsets were within 0.38 eV, but 19 missed by over 1 eV, and the worst by 3.9 eV. Sorted afterwards, those with a face that is said to be made neutral by a partly filled plane, or with a warning of a field, did no better than predicting no change, and those with a gap of over 6 eV were about 1.2 eV off. The work and the dipole are unchecked. About a fifth of the library was added after this comparison: most of its magnets, ordered alloys and semimetals, every crystal of over 24 atoms, and those with Pr, Nd or a noble gas.", "properties": {"valence offset": {"bar": "missed, with a mean error in a change of 0.92 eV, against a bar of 0.35 and 1.76 for predicting no change", "least_change_taken_as_resolved": "0.95 eV"}, "conduction offset": {"bar": "missed, with a mean error in a change of 0.70 eV, against a bar of 0.35 and 1.42 for predicting no change", "least_change_taken_as_resolved": "0.95 eV"}}}, "known_limit": "Our DFT code often warns that a k-mesh, which is shifted off Γ, lacks the crystal's symmetry. For 107 bulk crystals with that warning, the HSE06 gaps were within 0.1 eV of VASP's. Its effect on the slabs is untested.", "warnings": ["Nothing tests how far the two crystals would react in time, or whether this interface could be grown. Other faces, endings or oxygen contents can give very different values."], "caution": "Some of these results are doubtful; see the notes after them.", "substrate": {"formula": "Sr4P2O", "space_group": "I4/mmm", "lattice_lengths_A": [4.796, 4.796, 15.947], "face": "(101)", "cells_in_the_ending": 1, "outer_planes_before_relaxing": "SrO, Sr at 0.8 Å, P at 1.7 Å, Sr at 2.3 Å", "on_the_relaxed_bare_face": "each element's outermost atom lies at a depth of 0.0 Å for Sr, 0.1 Å for O and 1.9 Å for P", "hse06_gap_eV": 1.91, "r2scan_rvv10_gap_without_spin_orbit_coupling_eV": 1.52, "spin_orbit_coupling_included": true, "bare_ionisation_energy_eV": 2.77, "bare_electron_affinity_eV": 0.86}, "film": {"formula": "LaSeF", "space_group": "P6_3/mmc", "lattice_lengths_A": [4.205, 4.205, 8.193], "face": "(0001)", "cells_in_the_ending": 2, "outer_planes_before_relaxing": "LaF, Se₂ at 2.0 Å", "on_the_relaxed_bare_face": "each element's outermost atom lies at a depth of 0.0 Å for F, 1.2 Å for La and 2.8 Å for Se", "note": "The lattice lengths are the unstrained crystal's, and the bare levels the strained film's.", "hse06_gap_eV": 2.45, "r2scan_rvv10_gap_without_spin_orbit_coupling_eV": 2.08, "spin_orbit_coupling_included": true, "bare_ionisation_energy_eV": 4.57, "bare_electron_affinity_eV": 2.12}, "fit": "8 cells of LaSeF(0001) on 3 of Sr₄P₂O(101), with [4-510] along [1-3-1], in 119.8 Å² and 225 atoms; the film is strained by −1.0% and −1.2% in the plane and +0.8% along its normal", "values": {"valence_offset_eV": -1.57, "conduction_offset_eV": -1.02, "work_of_separation_J_per_m2": 1.12, "shortest_distance_across_A": 2.09, "interface_dipole_eV": 0.24, "alignment": "staggered (type II), with the lower conduction edge in LaSeF and the higher valence edge in Sr₄P₂O"}, "standard_errors": {}, "definitions": {"valence_offset_eV": "The film's valence edge less the substrate's.", "conduction_offset_eV": "The film's conduction edge less the substrate's.", "work_of_separation_J_per_m2": "The energy to part the interface into two relaxed slabs, with the film still strained.", "shortest_distance_across_A": "The shortest distance between an atom of the substrate and one of the film.", "interface_dipole_eV": "How far joining raises the film's levels against the substrate's, from where a common vacuum level puts them."}, "search": ["the learned potential PET-MAD, with D3's dispersion, relaxed 32 placings of 4 pairs of endings, and has a work of separation of 1.21 J/m² for this one", "Sr₄P₂O ends, before relaxing and in one cell of its face, in SrO, Sr at 0.8 Å, P at 1.7 Å, Sr at 2.3 Å", "LaSeF(0001) is made neutral by a partly filled outer plane, and ends, before relaxing and in 2 cells of its face, in LaF, Se₂ at 2.0 Å"], "other_endings": ["in the same DFT with Sr₄P₂O ending in Sr, P at 0.9 Å, Sr at 1.5 Å, P at 2.1 Å, which ranks 0.18 J/m² behind: valence offset −1.07 eV, conduction offset −0.53 eV, dipole +0.42 eV and work of separation 0.94 J/m², with a bare ionisation energy of 3.08 eV for Sr₄P₂O and F–Sr nearest across (its joined cell's furthest atom, of Sr, moved 1.79 Å; less sure, for a field in a slab, a rearranged joined cell and the start of a reaction or of mixing)", "in the same DFT with LaSeF ending in Se, La₂F₂ at 2.0 Å, which ranks 0.61 J/m² behind: valence offset −2.33 eV, conduction offset −1.79 eV, dipole +2.03 eV and work of separation 0.61 J/m², with a bare ionisation energy of 7.12 eV for LaSeF and La–O nearest across (its joined cell's furthest atom, of F, moved 3.05 Å; less sure, for a field in a slab, charge in r²SCAN's own bands, a rearranged joined cell and a rearranged bare slab)"], "bonding": "shortest distance across 2.09 Å (La–O, the film's atom first); contacts within 1.17 times their covalent radii and 0.7 Å of both atoms' shortest: La–O 1.7 per nm² at 2.09–2.28 Å, F–Sr 5.8 per nm² at 2.42–2.61 Å, La–P 2.5 per nm² at 2.88–3.28 Å, Se–Sr 5.0 per nm² at 3.03–3.11 Å", "structure": {"cell_A": [[-7.194, -8.326, 0.0], [7.194, -8.326, 0.0], [0.0, 0.0, 57.6]], "symbols": "Sr P Sr P Sr Sr O Sr P Sr P Sr Sr O Sr P Sr P Sr Sr O Sr P Sr P Sr Sr O Sr P Sr P Sr Sr O Sr P Sr P Sr Sr O Sr P Sr P Sr Sr O Sr P Sr P Sr Sr O Sr P Sr P Sr Sr O Sr P Sr P Sr Sr O Sr P Sr P Sr Sr O Sr P Sr P Sr Sr O Sr P Sr P Sr Sr O Sr P Sr P Sr Sr O Sr P Sr P Sr Sr O La F Se Se La F La F Se Se La F La F Se Se La F La F Se Se La F La F Se Se La F La F Se Se La F La F Se Se La F La F Se Se La F La F Se Se La F La F Se Se La F La F Se Se La F La F Se Se La F La F Se Se La F La F Se Se La F La F Se Se La F La F Se Se La F La F Se Se La F La F Se Se La F La F Se Se La F La F Se Se La F", "substrate_atoms": 105, "positions_from_the_learned_potential_A": [[-0.01, -7.12, 6.84], [0.0, -4.41, 7.53], [4.8, -10.85, 7.47], [-0.01, -0.09, 8.29], [-2.4, -5.51, 9.43], [-0.0, -2.77, 10.02], [4.79, -11.06, 9.96], [4.79, -8.54, 10.78], [-0.0, -5.56, 11.7], [-2.4, -3.49, 12.32], [0.0, -1.43, 12.94], [-2.4, -6.86, 13.82], [0.0, -4.18, 14.62], [-2.4, -4.18, 14.62], [4.8, -9.84, 15.42], [-0.0, -6.94, 16.3], [-2.4, -4.87, 16.92], [0.0, -2.81, 17.54], [-2.4, -8.24, 18.41], [0.0, -5.56, 19.21], [-2.4, -5.56, 19.21], [-2.4, -2.89, 20.02], [-0.0, -8.32, 20.89], [-2.4, -6.25, 21.51], [0.0, -4.19, 22.13], [0.0, -1.29, 23.0], [0.07, -7.0, 23.65], [-2.31, -6.71, 23.88], [-2.13, -4.27, 24.44], [4.73, -9.74, 25.45], [-1.92, -7.52, 26.14], [0.1, -5.36, 27.07], [-1.28, -2.73, 28.45], [-1.74, -7.4, 29.71], [-2.23, -8.88, 27.98], [4.78, -7.12, 6.84], [-2.4, -12.73, 7.53], [-4.79, -10.85, 7.47], [-2.41, -8.42, 8.29], [2.39, -5.51, 9.43], [-2.4, -11.09, 10.02], [-4.8, -11.06, 9.96], [-4.8, -8.54, 10.78], [4.8, -5.56, 11.7], [2.4, -3.49, 12.32], [-2.4, -9.76, 12.94], [2.4, -6.86, 13.82], [-2.4, -12.51, 14.62], [2.4, -4.18, 14.62], [-4.8, -9.84, 15.42], [4.8, -6.94, 16.3], [2.4, -4.87, 16.92], [-2.4, -11.14, 17.54], [2.4, -8.24, 18.41], [4.8, -5.56, 19.21], [2.4, -5.56, 19.21], [2.4, -2.89, 20.02], [4.8, -8.32, 20.89], [2.4, -6.25, 21.51], [-2.4, -12.52, 22.13], [-2.4, -9.62, 23.0], [4.72, -7.01, 23.93], [2.38, -6.86, 23.98], [2.46, -4.3, 24.82], [-4.83, -9.66, 24.8], [2.22, -7.72, 26.48], [-2.44, -13.71, 26.82], [-1.05, -10.81, 27.9], [5.48, -7.14, 29.43], [1.23, -9.7, 28.11], [-4.81, -7.12, 6.84], [2.4, -12.73, 7.53], [0.0, -10.85, 7.47], [2.38, -8.42, 8.29], [-0.0, -13.84, 9.43], [2.4, -11.09, 10.02], [-0.0, -11.06, 9.96], [-0.0, -8.54, 10.78], [-4.8, -5.56, 11.7], [0.0, -11.82, 12.32], [2.4, -9.76, 12.94], [0.0, -15.18, 13.82], [2.4, -12.51, 14.62], [0.0, -12.51, 14.62], [0.0, -9.84, 15.42], [-4.8, -6.94, 16.3], [0.0, -13.2, 16.92], [2.4, -11.14, 17.54], [0.0, -16.56, 18.41], [-4.8, -5.56, 19.21], [0.0, -13.89, 19.21], [0.0, -11.22, 20.02], [-4.8, -8.32, 20.89], [0.0, -14.58, 21.51], [2.4, -12.52, 22.13], [2.4, -9.62, 23.0], [-4.8, -6.86, 23.9], [-0.08, -15.24, 23.89], [-0.28, -12.72, 24.5], [0.05, -9.75, 25.0], [-0.15, -16.13, 26.27], [2.21, -14.07, 26.73], [2.37, -11.13, 26.59], [-4.5, -9.07, 27.51], [0.16, -0.67, 28.58], [-4.36, -11.45, 49.62], [-4.66, -9.37, 50.76], [0.65, -11.46, 47.95], [-2.96, -9.37, 48.01], [-1.72, -7.29, 45.92], [-0.55, -9.37, 45.92], [-5.34, -9.37, 45.92], [-4.1, -11.45, 45.9], [0.66, -11.45, 43.84], [-2.93, -9.37, 43.84], [-0.54, -9.37, 41.78], [-1.74, -7.29, 41.78], [-4.13, -11.45, 41.78], [-5.33, -9.37, 41.78], [0.66, -11.45, 39.71], [-2.93, -9.37, 39.71], [-1.74, -7.29, 37.65], [-0.54, -9.37, 37.65], [-5.33, -9.37, 37.65], [-4.13, -11.45, 37.65], [0.66, -11.45, 35.58], [-2.93, -9.37, 35.58], [-0.52, -9.37, 33.51], [-1.71, -7.3, 33.53], [-4.1, -11.48, 33.51], [-5.48, -9.4, 33.14], [0.57, -11.57, 31.26], [-2.9, -9.44, 31.58], [-5.71, -9.35, 30.42], [-4.65, -11.04, 28.85], [-4.36, -7.29, 49.62], [2.53, -13.53, 50.76], [0.65, -7.29, 47.95], [-2.96, -5.21, 48.01], [-1.72, -3.13, 45.92], [-0.55, -5.21, 45.92], [1.86, -13.54, 45.92], [-4.1, -7.29, 45.9], [0.66, -7.29, 43.84], [-2.93, -5.21, 43.84], [-0.54, -5.21, 41.78], [-1.74, -3.12, 41.78], [-4.13, -7.29, 41.78], [1.86, -13.53, 41.78], [0.66, -7.29, 39.71], [-2.93, -5.21, 39.71], [-1.74, -3.12, 37.65], [-0.54, -5.21, 37.65], [1.86, -13.53, 37.65], [-4.13, -7.29, 37.65], [0.66, -7.29, 35.58], [-2.93, -5.21, 35.58], [-0.53, -5.23, 33.56], [-1.71, -3.14, 33.56], [-4.11, -7.28, 33.58], [1.87, -13.51, 33.58], [0.73, -7.2, 31.4], [-2.89, -5.21, 31.52], [2.19, -13.54, 29.59], [-4.29, -7.49, 29.45], [2.83, -11.45, 49.62], [2.53, -9.37, 50.76], [0.65, -3.13, 47.95], [4.24, -9.37, 48.01], [5.47, -7.29, 45.92], [-0.55, -1.05, 45.92], [1.86, -9.37, 45.92], [3.09, -11.45, 45.9], [0.66, -3.12, 43.84], [4.26, -9.37, 43.84], [-0.54, -1.04, 41.78], [5.46, -7.29, 41.78], [3.06, -11.45, 41.78], [1.86, -9.37, 41.78], [0.66, -3.12, 39.71], [4.26, -9.37, 39.71], [5.46, -7.29, 37.65], [-0.54, -1.04, 37.65], [1.86, -9.37, 37.65], [3.06, -11.45, 37.65], [0.66, -3.12, 35.58], [4.26, -9.37, 35.58], [-0.62, -1.03, 33.72], [5.45, -7.27, 33.56], [3.1, -11.5, 33.54], [1.94, -9.4, 33.26], [0.5, -3.55, 31.24], [4.7, -9.42, 31.33], [2.1, -9.42, 30.02], [3.43, -11.46, 28.84], [2.83, -7.29, 49.62], [2.53, -5.21, 50.76], [0.65, -15.62, 47.95], [4.24, -5.21, 48.01], [-1.72, -11.45, 45.92], [-0.55, -13.54, 45.92], [1.86, -5.21, 45.92], [3.09, -7.29, 45.9], [0.66, -15.61, 43.84], [4.26, -5.21, 43.84], [-0.54, -13.53, 41.78], [-1.74, -11.45, 41.78], [3.06, -7.29, 41.78], [1.86, -5.21, 41.78], [0.66, -15.61, 39.71], [4.26, -5.21, 39.71], [-1.74, -11.45, 37.65], [-0.54, -13.53, 37.65], [1.86, -5.21, 37.65], [3.06, -7.29, 37.65], [0.66, -15.61, 35.58], [4.26, -5.21, 35.58], [-0.56, -13.49, 33.58], [-1.71, -11.43, 33.55], [3.08, -7.24, 33.5], [1.86, -5.19, 33.55], [0.56, -15.23, 31.5], [4.22, -5.19, 31.44], [2.2, -5.04, 29.2], [3.03, -7.41, 28.87]], "relaxed_positions_A": [[-0.01, -7.12, 6.84], [0.0, -4.41, 7.53], [4.8, -10.85, 7.47], [-0.01, -0.09, 8.29], [-2.4, -5.51, 9.43], [-0.0, -2.77, 10.02], [4.79, -11.06, 9.96], [4.79, -8.54, 10.78], [0.0, -5.56, 11.7], [-2.4, -3.49, 12.32], [0.0, -1.43, 12.94], [-2.4, -6.86, 13.82], [0.0, -4.18, 14.62], [-2.4, -4.18, 14.62], [4.8, -9.84, 15.42], [0.0, -6.94, 16.3], [-2.4, -4.87, 16.92], [0.0, -2.81, 17.54], [-2.4, -8.24, 18.41], [0.0, -5.56, 19.21], [-2.4, -5.56, 19.21], [-2.4, -2.89, 20.02], [0.0, -8.32, 20.89], [-2.4, -6.25, 21.51], [0.0, -4.19, 22.13], [0.0, -1.29, 23.0], [0.07, -7.01, 23.63], [-2.32, -6.67, 23.9], [-2.16, -4.23, 24.37], [4.72, -9.71, 25.53], [-1.93, -7.45, 26.16], [0.14, -5.37, 27.14], [-1.26, -2.76, 28.34], [-1.72, -7.38, 29.71], [-2.25, -8.85, 27.99], [4.78, -7.12, 6.84], [-2.4, -12.73, 7.53], [-4.79, -10.85, 7.47], [-2.41, -8.42, 8.29], [2.39, -5.51, 9.43], [-2.4, -11.09, 10.02], [-4.8, -11.06, 9.96], [-4.8, -8.54, 10.78], [4.8, -5.56, 11.7], [2.4, -3.49, 12.32], [-2.4, -9.76, 12.94], [2.4, -6.86, 13.82], [-2.4, -12.51, 14.62], [2.4, -4.18, 14.62], [-4.8, -9.84, 15.42], [4.8, -6.94, 16.3], [2.4, -4.87, 16.92], [-2.4, -11.14, 17.54], [2.4, -8.24, 18.41], [4.8, -5.56, 19.21], [2.4, -5.56, 19.21], [2.4, -2.89, 20.02], [4.8, -8.32, 20.89], [2.4, -6.25, 21.51], [-2.4, -12.52, 22.13], [-2.4, -9.62, 23.0], [4.72, -7.01, 23.89], [2.37, -6.84, 24.02], [2.42, -4.29, 24.8], [-4.85, -9.66, 24.82], [2.22, -7.71, 26.46], [-2.47, -13.7, 26.91], [-1.1, -10.8, 27.81], [5.48, -7.21, 29.46], [1.18, -9.78, 28.13], [-4.81, -7.12, 6.84], [2.4, -12.73, 7.53], [0.0, -10.85, 7.47], [2.38, -8.42, 8.29], [-0.0, -13.84, 9.43], [2.4, -11.09, 10.02], [-0.0, -11.06, 9.96], [-0.0, -8.54, 10.78], [-4.8, -5.56, 11.7], [0.0, -11.82, 12.32], [2.4, -9.76, 12.94], [0.0, -15.18, 13.82], [2.4, -12.51, 14.62], [0.0, -12.51, 14.62], [0.0, -9.84, 15.42], [-4.8, -6.94, 16.3], [0.0, -13.2, 16.92], [2.4, -11.14, 17.54], [0.0, -16.56, 18.41], [-4.8, -5.56, 19.21], [0.0, -13.89, 19.21], [0.0, -11.22, 20.02], [-4.8, -8.32, 20.89], [0.0, -14.58, 21.51], [2.4, -12.52, 22.13], [2.4, -9.62, 23.0], [-4.79, -6.86, 23.88], [-0.08, -15.19, 23.93], [-0.28, -12.67, 24.43], [0.05, -9.72, 25.02], [-0.16, -16.07, 26.26], [2.27, -14.1, 26.76], [2.35, -11.15, 26.58], [-4.52, -9.01, 27.5], [0.15, -0.66, 28.62], [-4.34, -11.47, 49.69], [-4.64, -9.39, 50.83], [0.67, -11.47, 48.02], [-2.93, -9.39, 48.08], [-1.7, -7.31, 45.99], [-0.53, -9.39, 45.99], [-5.31, -9.39, 45.98], [-4.08, -11.47, 45.96], [0.69, -11.47, 43.91], [-2.91, -9.38, 43.91], [-0.51, -9.38, 41.85], [-1.71, -7.3, 41.85], [-4.11, -11.47, 41.85], [-5.31, -9.38, 41.85], [0.69, -11.47, 39.78], [-2.91, -9.38, 39.78], [-1.71, -7.3, 37.72], [-0.51, -9.38, 37.72], [-5.31, -9.38, 37.72], [-4.11, -11.47, 37.72], [0.69, -11.47, 35.65], [-2.91, -9.38, 35.65], [-0.5, -9.39, 33.55], [-1.69, -7.31, 33.59], [-4.09, -11.5, 33.52], [-5.43, -9.4, 33.22], [0.64, -11.58, 31.39], [-2.87, -9.43, 31.62], [-5.66, -9.36, 30.39], [-4.63, -11.02, 28.84], [-4.34, -7.3, 49.69], [2.56, -13.55, 50.83], [0.67, -7.31, 48.02], [-2.93, -5.22, 48.08], [-1.7, -3.14, 45.99], [-0.53, -5.23, 45.99], [1.88, -13.55, 45.98], [-4.08, -7.31, 45.96], [0.69, -7.3, 43.91], [-2.91, -5.22, 43.91], [-0.51, -5.22, 41.85], [-1.71, -3.14, 41.85], [-4.11, -7.3, 41.85], [1.89, -13.55, 41.85], [0.69, -7.3, 39.78], [-2.91, -5.22, 39.78], [-1.71, -3.14, 37.72], [-0.51, -5.22, 37.72], [1.89, -13.55, 37.72], [-4.11, -7.3, 37.72], [0.69, -7.3, 35.65], [-2.91, -5.22, 35.65], [-0.51, -5.25, 33.58], [-1.69, -3.15, 33.62], [-4.09, -7.29, 33.6], [1.89, -13.53, 33.64], [0.73, -7.25, 31.47], [-2.88, -5.21, 31.56], [2.19, -13.55, 29.58], [-4.27, -7.47, 29.48], [2.85, -11.47, 49.69], [2.56, -9.39, 50.83], [0.67, -3.15, 48.02], [4.26, -9.39, 48.08], [5.5, -7.31, 45.99], [-0.53, -1.06, 45.99], [1.88, -9.39, 45.98], [3.11, -11.47, 45.96], [0.69, -3.14, 43.91], [4.28, -9.38, 43.91], [-0.51, -1.06, 41.85], [5.48, -7.3, 41.85], [3.09, -11.47, 41.85], [1.89, -9.38, 41.85], [0.69, -3.14, 39.78], [4.28, -9.38, 39.78], [5.48, -7.3, 37.72], [-0.51, -1.06, 37.72], [1.89, -9.38, 37.72], [3.09, -11.47, 37.72], [0.69, -3.14, 35.65], [4.28, -9.38, 35.65], [-0.58, -1.06, 33.71], [5.48, -7.29, 33.64], [3.11, -11.5, 33.56], [1.95, -9.41, 33.39], [0.57, -3.52, 31.34], [4.65, -9.42, 31.44], [2.09, -9.44, 29.99], [3.41, -11.46, 28.86], [2.85, -7.3, 49.69], [2.56, -5.22, 50.83], [0.67, -15.64, 48.02], [4.26, -5.22, 48.08], [-1.7, -11.47, 45.99], [-0.53, -13.55, 45.99], [1.88, -5.22, 45.98], [3.11, -7.31, 45.96], [0.69, -15.63, 43.91], [4.28, -5.22, 43.91], [-0.51, -13.55, 41.85], [-1.71, -11.47, 41.85], [3.09, -7.3, 41.85], [1.89, -5.22, 41.85], [0.69, -15.63, 39.78], [4.28, -5.22, 39.78], [-1.71, -11.47, 37.72], [-0.51, -13.55, 37.72], [1.89, -5.22, 37.72], [3.09, -7.3, 37.72], [0.69, -15.63, 35.65], [4.28, -5.22, 35.65], [-0.55, -13.5, 33.62], [-1.7, -11.45, 33.61], [3.11, -7.27, 33.52], [1.89, -5.23, 33.62], [0.57, -15.28, 31.56], [4.27, -5.22, 31.5], [2.32, -5.03, 29.11], [3.02, -7.43, 28.89]], "largest_force_eV_per_A": 0.024}, "notes_on_the_results": {"warnings": ["In the slab of LaSeF, the elements' potentials have shifted from the bulk's by amounts that differ by 0.31 eV, and their mean places its edges.", "LaSeF's bare levels, and so the dipole, are those of its partly filled plane, and may be far from a real surface's. So may the line-up, where the crystals hardly bond.", "The joined cell has rearranged, moving an atom of Sr in Sr₄P₂O by 2.4 Å, and another search could end elsewhere.", "The crystals have begun to react or mix, and the values include that. These atoms have lost at least half of their shortest bonds to their own crystal, and are bonded to the other: 2 Sr of Sr₄P₂O (from O to F)."]}, "run_times": ["structure search with the learned potential PET-MAD and D3 (225 atoms): 513 s on 16 vCPUs (AMD EPYC).", "r²SCAN+rVV10 potentials and edges of a bulk crystal in our DFT code, 2 runs (6 to 7 atoms): 6 s each on 16 vCPUs (AMD EPYC).", "HSE06 band edges of a bulk crystal in our DFT code, 2 runs (6 to 7 atoms): 9 to 10 s each on 16 vCPUs (AMD EPYC).", "r²SCAN+rVV10 relaxation of a slab in our DFT code, 7 runs (105 to 225 atoms): 106 to 1,733 s each on 16 vCPUs (AMD EPYC, Intel Xeon).", "r²SCAN+rVV10 single point of a slab in our DFT code, 7 runs (105 to 225 atoms): 49 to 515 s each on 16 vCPUs (AMD EPYC, Intel Xeon)."]}